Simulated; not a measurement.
{"material": "Cmcm LaRh(010) on Cmce Ba₅Sb₄(100)", "family": "metals on semiconductors and insulators", "design": {"substrate": "Ba5Sb4", "film": "LaRh", "fit": 1}, "method": "One abrupt interface between two stoichiometric slabs in vacuum, at 0 K, with the film strained to the substrate. Indices are on the axes of each space group's standard setting. Each crystal was relaxed beforehand in r²SCAN+rVV10 in VASP. The learned potential PET-MAD ranked its faces and endings, and with D3 chose the arrangement, and but for magnetic metals and some other magnets set the film's thinning and inner displacements and each slab's far face, which DFT holds as they are. r²SCAN+rVV10 in our DFT code (PAW, 480 eV, dipole correction) relaxed up to 6 Å on each side of the interface, and the same atoms of each slab alone, for up to three pairs of endings. The values are those of the pair with the highest work of separation less the cost of its two cuts, which is the potential's less what the bare slabs gain in DFT. Band edges are those of the unstrained bulk crystals in HSE06, plus any spin–orbit shift from r²SCAN in VASP, lined up by the atoms' potentials in each slab's middle, and followed to the interface along any field there.", "check_against_measurements": {"summary": "The barriers were compared with published measurements on 249 pairs, whatever face was measured and with a pair's two barriers related by its measured gap, and were 0.45 eV off for electrons and 0.53 for holes (root mean square), with the largest misses on wide gaps. Their differences between two substrates under one metal beat predicting none, though for electrons only narrowly without the gaps of over 5 eV, but those between two metals on one substrate didn't: they were 0.44 eV off against 0.38, though 70% of those measured at 0.2 eV or more had the right sign. The works were compared with those of 62 pairs, mostly from liquid drops on ceramics or glass and then raised by 28% (the median by which the solid metals' calculated surface energies exceed their liquids' measured surface tensions), and were 0.76 J/m² too high on average, most of all on nitrides, SiC and diamond, and their differences were worse than predicting none (1.04 against 0.54 J/m²). The dipole is unchecked. Where two metals' barriers were calculated to differ by 0.65 eV or more, the measured difference was typically a third of that, so a ranking of metals is the calculation's, and may not hold in real contacts. The 25 electron barriers that were calculated at 0.6 eV or less, with 1.5 eV or more for holes, were 0.5 eV too low on average. About a fifth of the library was added after this comparison: most of its magnets, ordered alloys and semimetals, every crystal of over 24 atoms, and those with Pr, Nd or a noble gas. Eleven electron barriers with those metals, seven of them Cr's, were then 0.77 eV off, or 0.43 without Cr on BN, which was 2.2 eV too low. Three more were stopped unfinished.", "properties": {"electron barrier": {"bar": "missed, with an error in a change of substrate of 0.63 eV, against a bar of 0.40 and 1.31 for predicting no change", "least_change_taken_as_resolved": "0.65 eV"}, "hole barrier": {"bar": "missed, with an error in a change of substrate of 0.80 eV, against a bar of 0.40 and 1.71 for predicting no change", "least_change_taken_as_resolved": "0.8 eV"}}, "failed": {"a barrier's change between two metals on one substrate": "an error of 0.44 eV, against a bar of 0.40 and 0.38 for predicting no change", "work of separation": "an error in a change of 1.04 J/m², against a bar of 0.45 and 0.54 for predicting no change"}}, "known_limit": "Against measurements of liquid metals on crystals with a gap, this method's works of separation did worse than predicting no change. They are those of ideal, clean faces, and can be many times the measured ones, above all on diamond, SiC and nitrides. Our DFT code often warns that a k-mesh, which is shifted off Γ, lacks the crystal's symmetry. For 107 bulk crystals with that warning, the HSE06 gaps were within 0.1 eV of VASP's. Its effect on the slabs is untested.", "warnings": ["Nothing tests how far the two crystals would react in time, or whether this interface could be grown. Other faces, endings or oxygen contents can give very different values."], "substrate": {"formula": "Ba5Sb4", "space_group": "Cmce", "lattice_lengths_A": [17.812, 9.064, 9.107], "face": "(100)", "cells_in_the_ending": 1, "outer_planes_before_relaxing": "Sb₂, Ba₄ at 0.9 Å", "on_the_relaxed_bare_face": "each element's outermost atom lies at a depth of 0.0 Å for Sb and 0.8 Å for Ba", "hse06_gap_eV": 0.71, "r2scan_rvv10_gap_without_spin_orbit_coupling_eV": 0.46, "spin_orbit_coupling_included": true, "bare_ionisation_energy_eV": 4.5, "bare_electron_affinity_eV": 3.79}, "film": {"formula": "LaRh", "space_group": "Cmcm", "lattice_lengths_A": [3.966, 11.513, 4.098], "face": "(010)", "cells_in_the_ending": 1, "outer_planes_before_relaxing": "La, Rh at 0.6 Å, Rh at 2.6 Å", "on_the_relaxed_bare_face": "each element's outermost atom lies at a depth of 0.0 Å for La and 0.6 Å for Rh", "note": "The lattice lengths are the unstrained crystal's, and the bare levels the strained film's.", "bare_work_function_eV": 2.85}, "fit": "5 cells of LaRh(010) on 1 of Ba₅Sb₄(100), with [201] along [010], in 82.5 Å² and 94 atoms; the film is strained by +2.3% and −0.7% in the plane and −1.0% along its normal", "values": {"electron_barrier_eV": 0.43, "hole_barrier_eV": 0.28, "work_of_separation_J_per_m2": 1.09, "shortest_distance_across_A": 2.76, "interface_dipole_eV": -1.37}, "standard_errors": {}, "definitions": {"electron_barrier_eV": "The substrate's conduction edge less the Fermi level.", "hole_barrier_eV": "The Fermi level less the substrate's valence edge.", "work_of_separation_J_per_m2": "The energy to part the interface into two relaxed slabs, with the film still strained.", "shortest_distance_across_A": "The shortest distance between an atom of the substrate and one of the film.", "interface_dipole_eV": "How far joining raises the film's levels against the substrate's, from where a common vacuum level puts them."}, "search": ["the learned potential PET-MAD, with D3's dispersion, relaxed 32 placings, and has a work of separation of 1.15 J/m² for this one", "Ba₅Sb₄ ends, before relaxing and in one cell of its face, in Sb₂, Ba₄ at 0.9 Å", "LaRh ends, before relaxing and in one cell of its face, in La, Rh at 0.6 Å, Rh at 2.6 Å"], "other_endings": [], "bonding": "shortest distance across 2.76 Å (Rh–Sb, the film's atom first); contacts within 1.17 times their covalent radii and 0.7 Å of both atoms' shortest: Rh–Sb 2.4 per nm² at 2.76–2.81 Å, La–Sb 2.4 per nm² at 3.10–3.31 Å, La–Ba 3.6 per nm² at 3.72–4.15 Å, Rh–Ba 3.6 per nm² at 3.79–4.02 Å", "structure": {"cell_A": [[9.064, 0.0, 0.0], [0.0, 9.107, 0.0], [0.0, 0.0, 50.4]], "symbols": "Sb Sb Ba Ba Ba Ba Ba Ba Sb Sb Sb Sb Ba Ba Ba Ba Sb Sb Sb Sb Ba Ba Ba Ba Ba Ba Sb Sb Sb Sb Ba Ba Ba Ba Sb Sb Sb Sb Ba Ba Ba Ba Ba Ba Sb Sb Sb Sb Ba Ba Ba Ba Sb Sb La Rh Rh La La Rh Rh La La Rh Rh La La Rh Rh La La Rh Rh La La Rh Rh La La Rh Rh La La Rh Rh La La Rh Rh La La Rh Rh La", "substrate_atoms": 54, "positions_from_the_learned_potential_A": [[4.53, 4.55, 7.42], [9.06, 9.11, 7.42], [2.86, 1.69, 8.31], [7.39, 2.87, 8.32], [6.2, 7.42, 8.32], [1.68, 6.25, 8.31], [4.53, 4.55, 10.91], [9.06, 9.11, 10.91], [5.55, 1.02, 10.81], [3.52, 8.08, 10.82], [8.05, 5.58, 10.81], [1.02, 3.53, 10.81], [6.07, 7.6, 13.45], [1.54, 6.06, 13.45], [2.99, 1.51, 13.45], [7.52, 3.04, 13.45], [4.53, 4.55, 14.39], [9.06, 0.0, 14.39], [0.0, 4.55, 16.22], [4.53, 0.0, 16.22], [7.52, 1.51, 17.16], [2.99, 3.04, 17.16], [1.54, 7.6, 17.16], [6.07, 6.06, 17.16], [0.0, 4.55, 19.76], [4.53, 0.0, 19.76], [1.02, 1.03, 19.76], [8.04, 8.08, 19.76], [3.51, 5.58, 19.76], [5.56, 3.52, 19.76], [1.54, 7.6, 22.36], [6.07, 6.06, 22.36], [7.52, 1.51, 22.36], [2.99, 3.04, 22.36], [9.06, 4.55, 23.3], [4.53, 0.0, 23.3], [4.53, 4.55, 25.13], [0.0, 0.0, 25.13], [2.99, 1.51, 26.06], [7.52, 3.04, 26.06], [6.07, 7.6, 26.06], [1.54, 6.06, 26.06], [4.59, 4.59, 28.6], [0.02, 9.07, 28.56], [5.58, 1.15, 28.75], [3.53, 8.14, 28.67], [8.03, 5.53, 28.69], [1.03, 3.42, 28.7], [6.08, 7.79, 31.13], [1.66, 6.03, 30.9], [2.91, 1.69, 31.29], [7.58, 2.98, 31.32], [4.58, 4.85, 32.19], [0.22, 8.64, 32.05], [2.61, 1.8, 42.98], [1.7, 4.53, 42.41], [4.42, 0.89, 40.42], [3.51, 3.62, 39.89], [4.38, 0.84, 37.46], [3.56, 3.71, 36.95], [2.64, 1.82, 35.0], [1.8, 4.47, 34.46], [4.42, 5.44, 42.98], [3.51, 8.17, 42.41], [6.23, 4.53, 40.42], [5.32, 7.26, 39.89], [6.28, 4.57, 37.45], [5.35, 7.24, 36.88], [4.48, 5.52, 34.85], [3.38, 8.12, 34.35], [6.23, 9.08, 42.98], [5.33, 2.71, 42.41], [8.05, 8.17, 40.42], [7.14, 1.8, 39.89], [8.01, 8.14, 37.46], [7.06, 1.8, 36.95], [5.98, 9.02, 34.73], [5.32, 2.63, 34.52], [8.05, 3.62, 42.98], [7.14, 6.35, 42.41], [0.79, 2.71, 40.42], [8.95, 5.44, 39.89], [0.8, 2.75, 37.51], [9.02, 5.56, 36.81], [8.1, 3.7, 34.76], [7.23, 6.32, 34.32], [0.79, 7.26, 42.98], [8.95, 0.89, 42.41], [2.61, 6.35, 40.42], [1.7, 9.09, 39.89], [2.61, 6.37, 37.47], [1.64, 8.98, 36.89], [0.78, 7.23, 34.55], [8.86, 1.05, 34.68]], "relaxed_positions_A": [[4.53, 4.55, 7.42], [9.06, 9.11, 7.42], [2.86, 1.69, 8.31], [7.39, 2.87, 8.32], [6.2, 7.42, 8.32], [1.68, 6.25, 8.31], [4.53, 4.55, 10.91], [9.06, 9.11, 10.91], [5.55, 1.02, 10.81], [3.52, 8.08, 10.82], [8.05, 5.58, 10.81], [1.02, 3.53, 10.81], [6.07, 7.6, 13.45], [1.54, 6.06, 13.45], [2.99, 1.51, 13.45], [7.52, 3.04, 13.45], [4.53, 4.55, 14.39], [9.06, 0.0, 14.39], [0.0, 4.55, 16.22], [4.53, 0.0, 16.22], [7.52, 1.51, 17.16], [2.99, 3.04, 17.16], [1.54, 7.6, 17.16], [6.07, 6.06, 17.16], [0.0, 4.55, 19.76], [4.53, 0.0, 19.76], [1.02, 1.03, 19.76], [8.04, 8.08, 19.76], [3.51, 5.58, 19.76], [5.56, 3.52, 19.76], [1.54, 7.6, 22.36], [6.07, 6.06, 22.36], [7.52, 1.51, 22.36], [2.99, 3.04, 22.36], [9.06, 4.55, 23.3], [4.53, 0.0, 23.3], [4.53, 4.55, 25.13], [0.0, 0.0, 25.13], [2.99, 1.51, 26.06], [7.52, 3.04, 26.06], [6.07, 7.6, 26.06], [1.54, 6.06, 26.06], [4.58, 4.57, 28.57], [0.02, 9.06, 28.58], [5.59, 1.13, 28.7], [3.56, 8.16, 28.62], [7.82, 5.73, 28.61], [1.22, 3.17, 28.68], [6.15, 7.73, 31.01], [1.67, 5.97, 30.57], [2.94, 1.6, 31.23], [7.54, 3.09, 31.14], [4.52, 4.92, 32.26], [0.33, 8.37, 32.21], [2.58, 1.84, 43.12], [1.67, 4.57, 42.54], [4.39, 0.93, 40.56], [3.48, 3.66, 40.03], [4.38, 0.89, 37.54], [3.52, 3.73, 37.01], [2.57, 1.88, 35.08], [1.81, 4.52, 34.45], [4.39, 5.48, 43.12], [3.48, 8.21, 42.54], [6.2, 4.57, 40.56], [5.29, 7.31, 40.03], [6.21, 4.6, 37.53], [5.31, 7.33, 36.9], [4.45, 5.54, 34.95], [3.33, 8.15, 34.36], [6.2, 9.13, 43.12], [5.3, 2.75, 42.54], [8.01, 8.22, 40.56], [7.11, 1.84, 40.03], [8.0, 8.18, 37.51], [7.07, 1.84, 37.0], [5.99, 9.05, 34.8], [5.27, 2.65, 34.55], [8.02, 3.66, 43.12], [7.11, 6.39, 42.54], [0.76, 2.75, 40.56], [8.92, 5.48, 40.03], [0.76, 2.78, 37.58], [8.95, 5.51, 36.86], [8.03, 3.7, 34.85], [7.16, 6.36, 34.31], [0.76, 7.3, 43.12], [8.92, 0.93, 42.54], [2.58, 6.39, 40.56], [1.67, 9.13, 40.03], [2.57, 6.41, 37.56], [1.62, 9.06, 36.94], [0.77, 7.28, 34.77], [8.81, 1.12, 34.62]], "largest_force_eV_per_A": 0.059}, "run_times": ["structure search with the learned potential PET-MAD and D3 (94 atoms): 106 s on 16 vCPUs (AMD EPYC).", "r²SCAN+rVV10 potentials and edges of a bulk crystal in our DFT code (18 atoms): 13 s on 16 vCPUs (AMD EPYC).", "HSE06 band edges of a bulk crystal in our DFT code (18 atoms): 25 s on 16 vCPUs (AMD EPYC).", "r²SCAN+rVV10 relaxation of a slab in our DFT code, 3 runs (40 to 94 atoms): 44 to 494 s each on 16 vCPUs (AMD EPYC).", "r²SCAN+rVV10 single point of a slab in our DFT code, 3 runs (40 to 94 atoms): 39 to 364 s each on 16 vCPUs (AMD EPYC)."]}